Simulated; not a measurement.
{"material": "Pm-3m KZnF₃(100) on Pnma AgTe(100)", "family": "junctions of semiconductors and insulators", "design": {"substrate": "AgTe", "film": "KZnF3", "fit": 1}, "method": "Our DFT code. r²SCAN+rVV10 with PAW at 480 eV and a dipole correction, on two stoichiometric slabs that meet at one interface, in vacuum. A metal's slab is about 12 Å thick, and another's about 18 to 22 Å, or less in the densest crystals. The learned potential PET-MAD, with D3, thins the strained film, relaxes each slab's far face, and searches the placings of a few stored endings. It moves a magnetic metal, and some other magnets, only as a whole, and those thin as a usual metal does. For up to three pairs of endings, DFT then relaxes up to 6 Å on each side of the interface, with the rest of the film rigid, and the same atoms of each slab alone. The values are those of the pair with the highest work of separation less the cost of its two cuts, which is the potential's less what the bare slabs gain in DFT. Band edges are the unstrained bulk crystals' in HSE06, plus spin–orbit shifts from r²SCAN in VASP where an element is as heavy as Cu (in a magnet, only with Se, Br, Te or I). They are lined up by the atoms' potentials in each slab's middle, and followed to the interface along any field there. Where a metal's carriers enter r²SCAN's own bands, they are read just behind the relaxed atoms. The crystals were relaxed once beforehand in VASP's r²SCAN+rVV10, and PET-MAD ranked their faces.", "check_against_measurements": {"summary": "The valence offsets were compared with published measurements on 103 pairs, whatever face was measured, and the conduction offsets on 40, many of them derived from measured gaps. They were 0.91 and 0.93 eV off (root mean square). Half of the valence offsets were within 0.38 eV, but 19 missed by over 1 eV, and the worst by 3.9 eV. Sorted afterwards, those with a face that is said to be made neutral by a partly filled plane, or with a warning of a field, did no better than predicting no change, and those with a gap of over 6 eV were about 1.2 eV off. The work and the dipole are unchecked. About a fifth of the library was added after this comparison: most of its magnets, ordered alloys and semimetals, every crystal of over 24 atoms, and those with Pr, Nd or a noble gas.", "properties": {"valence offset": {"bar": "missed, with a mean error in a change of 0.92 eV, against a bar of 0.35 and 1.76 for predicting no change", "least_change_taken_as_resolved": "0.95 eV"}, "conduction offset": {"bar": "missed, with a mean error in a change of 0.70 eV, against a bar of 0.35 and 1.42 for predicting no change", "least_change_taken_as_resolved": "0.95 eV"}}}, "no_result": "The band edges of bulk AgTe couldn't be calculated, so no DFT was run on the interface. The electrons did not reach self-consistency.", "run_times": ["r²SCAN+rVV10 potentials and edges of a bulk crystal in our DFT code, 2 runs (5 to 32 atoms): 6 to 20 s each on 16 vCPUs (AMD EPYC).", "HSE06 band edges of a bulk crystal in our DFT code (32 atoms): 47 s on 60 vCPUs (Intel Xeon).", "HSE06 band edges of a bulk crystal in our DFT code (5 atoms): 7 s on 16 vCPUs (AMD EPYC).", "structure search with the learned potential PET-MAD and D3 (221 atoms): 556 s on 16 vCPUs (AMD EPYC)."]}